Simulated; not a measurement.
{"formula": "VSe2Br2", "space_group": "P-1", "property": "band gap", "method": {"name": "HSE06, without phonons or spin–orbit coupling", "program": "dft", "known_error": "In our tests on 44 magnetic insulators of 3d metals, HSE06 missed the measured gap, mostly an edge of absorption, by 0.7 eV on average, and was usually too wide."}, "notes": ["HSE06 can hold up moments and open a false gap in a compound that is really a metal, as many with one d electron or a mixed valence are.", "Coordinates of k are in the reciprocal axes of the conventional cell.", "The remaining notes are on the crystal's structure and ground state.", "r²SCAN+rVV10 can choose the wrong magnetic order, or give one to a crystal that really has none."], "caution": "The crystal's structure or ground state is in some doubt; see the notes after the results.", "values": {"band_gap_eV": 2.1, "gap_type": "indirect", "valence_top_at": "zone-boundary point k = (0.5, 0.5, 0)", "conduction_bottom_at": "zone-boundary point k = (0.5, 0.5, 0.5)", "least_direct_gap_eV": 2.15, "least_direct_gap_at": "zone-boundary point k = (0.5, 0.5, 0)"}, "structure": {"cell": {"a": 6.571, "b": 6.746, "c": 7.171, "alpha": 67.79, "beta": 69.13, "gamma": 60.93}, "sites": [["V", "2i", 0.136, 0.2246, 0.0012], ["Se", "2i", 0.0815, 0.5869, 0.6877], ["Se", "2i", 0.2512, 0.4661, 0.1168], ["Br", "2i", 0.1649, 0.9884, 0.7693], ["Br", "2i", 0.4147, 0.8572, 0.2319]], "relaxed_in": "r²SCAN+rVV10", "starting_structure": "a guess, made by putting other elements into another crystal's structure, and relaxing or resizing it with learned potentials"}, "ground_state": {"method": "r²SCAN+rVV10", "program": "dft", "energy_above_hull_meV_per_atom": 68, "band_gap_eV": 1.22, "magnetic_order": "antiferromagnetic"}, "notes_on_the_results": {"notes": ["The remaining notes are on the crystal's structure and ground state.", "Against the structure on which the magnetic orders were first compared, the lowest one's relaxation strains the crystal by up to 1.1% and shifts atoms by up to 0.05 Å."]}, "run_times": {"this_property": ["HSE06 single point with band energies (10 atoms, 36 k-points, bands at 9 k-points, spin-polarised): 30 s on 16 vCPUs (AMD EPYC)."]}}